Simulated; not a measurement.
{"formula": "Ag2BrF2", "space_group": "Immm", "property": "orbital make-up of the electronic states", "method": {"name": "r²SCAN, with Löwdin's projections of the states", "program": "our DFT code", "known_error": "In our tests on 61 crystals, our DFT code and VASP agreed within 0.05 eV on a centre and 1 point on a share nine times in ten, but another choice of orbitals often changes a share by 10 to 60% of itself, and typically moves a centre by 0.1 eV, or by 0.3 for an early metal's d and 0.7 for a metal's p."}, "notes": ["Our DFT code projects the states on free atoms' orbitals, made orthogonal by Löwdin's method, and our own script averages over energy, so counts and shares are approximate.", "A shell's centre is the mean energy of the middle 80% of its filled states, over all its element's atoms, and its marks are the means around their 10% and 90% points. Its count includes its share of the bonds, so a formally empty shell has one too.", "What a shell has below the lowest energy that is counted, as in the 2s bands of N, O and F, is left out, so its count can be short.", "Energies are from the Fermi level, and states are counted down to −12 eV. A shell may have gaps between its marks, so its centre is a mean and needn't be a level. Weight in a distant band can pull a mark far out, and the centre too.", "Densities of states are of both spins, and are converged to about 5%, except beside narrow peaks and in dips. Those at the Fermi level are averaged over about 0.1 eV, so beside a steep edge they take in its tail.", "The rest of the states lies in shells that aren't named, such as most elements' outer s, or in no orbital, as between the atoms. Most metals' empty p shells aren't projected on, so their neighbours' counts and shares take in part of that weight.", "These states are calculated without spin–orbit coupling, which would split Br 4p."], "caution": "The crystal's structure or ground state is in some doubt; see the notes after the results.", "values": {"filled_shells": {"Ag 4d": {"electrons_per_atom": 9.7, "centre_eV": -2.34, "lower_mark_eV": -4.6, "upper_mark_eV": -0.9}, "Br 4p": {"electrons_per_atom": 5.3, "centre_eV": -3.3, "lower_mark_eV": -5.3, "upper_mark_eV": -0.9}, "F 2p": {"electrons_per_atom": 5.7, "centre_eV": -3.57, "lower_mark_eV": -4.9, "upper_mark_eV": -1.0}}, "states_at_the_fermi_level_per_eV_per_atom": 0.49, "mean_states_per_eV_per_atom_in_ranges_from_the_fermi_level": {"−1.5 to 0 eV": 1.0, "−0.3 to 0 eV": 0.47, "0 to 0.3 eV": 0.46, "0 to 1.5 eV": 0.13}, "shares_at_the_fermi_level_percent": {"Ag 4d": 50, "Br 4p": 29, "F 2p": 18, "the rest": 3}, "states_at_the_fermi_level_per_eV_per_atom_of_its_element": {"Ag 4d": 0.61, "Br 4p": 0.71, "F 2p": 0.22}}, "structure": {"cell": {"a": 3.627, "b": 4.589, "c": 12.018}, "sites": [["Ag", "4i", 0, 0, 0.1599], ["Br", "2b", 0, 0.5, 0.5], ["F", "4j", 0.5, 0, 0.2735]], "relaxed_in": "r²SCAN", "starting_structure": "a guess, made by putting other elements into another crystal's structure, and relaxing or resizing it with learned potentials"}, "ground_state": {"method": "r²SCAN", "program": "our DFT code", "energy_above_hull_meV_per_atom": 4, "magnetic_order": "none"}, "notes_on_the_results": {"notes": ["Within 1.5 eV of the Fermi level the density of states, per eV and atom and averaged over about 0.1 eV, is highest (1.71) at −1.25 eV. It stays above half of that from −2.48 to −0.53 eV, which reaches beyond those 1.5 eV. Within 1.5 eV of the Fermi level it is lowest (0.000) at the upper end of that range.", "The remaining notes are on the crystal's structure and ground state.", "Learned potentials relaxed some other structures of this formula and put them higher, and DFT didn't calculate them, so one may still be lower.", "By the formula's charges, there are holes on its Ag or its anions, which r²SCAN may spread too far. So the real crystal may have moments or a gap, as most other salts with such holes do in our calculations."]}, "run_times": {"this_property": ["Our DFT code, r²SCAN single point with density of states (5 atoms, 10×10×10 k-mesh, 19×19×19 k-mesh for the density of states): 14 s on 16 vCPUs (AMD EPYC)."]}}